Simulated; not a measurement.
{"series": "Adsorption of the hydrides of C, N, O and F on GaN(0001), with OH on three in four of the top Ga atoms and H₂O on the rest", "what_changes": "the element", "about": "These values are gathered from the members' own records, and the series may have further members that aren't given here. A pair of members is compared in the methods that have both. The methods disagree on it if two put it in opposite orders, each by more than any stated margin, and it's otherwise too close to tell if one is within that margin. Signs are counted likewise. A percentage is null where the mean size is within the margin. Agreement between methods doesn't show that they're right.", "quantities": [{"quantity": "adsorption energy, in eV", "methods_and_checks": ["Plane-wave PAW DFT, with one adsorbate in a periodic slab's cell. A learned potential proposed the poses, r²SCAN+rVV10 relaxed the best, and the other functionals took its lowest structure, which they relaxed again on metals and left as it was elsewhere, so another form may be lower in them. Each value is for the lowest structure found in which the adsorbate stays whole, counted from the clean slab and the free adsorbate, and is negative for binding. A member that reacted in every start, or in effect in its lowest structure, is missing. Reactions weren't searched for and no barrier was calculated, so a member with no remark on a lower product may be only metastable too. Members can also differ in their cell, as each one's coverage shows, and unlike surfaces in their slab's thickness and in how fully they're ended."], "members": [{"member": "CH4", "note": "1.0 per nm²; no bond to the surface; counted from a metastable form of the clean slab; its class is unchecked against measurements", "r²SCAN+rVV10": -0.15, "rev-vdW-DF2": -0.13, "RPBE-D3": -0.15, "HSE06-D3": -0.16, "ωB97M-V": -0.15}, {"member": "NH3", "note": "1.0 per nm²; hydrogen-bonded; counted from a metastable form of the clean slab; the search also met a lower product of a reaction, at -0.98 eV in r²SCAN+rVV10; its class is unchecked against measurements", "r²SCAN+rVV10": -0.6, "rev-vdW-DF2": -0.6, "RPBE-D3": -0.56, "HSE06-D3": -0.59, "ωB97M-V": -0.49}, {"member": "H2O", "note": "1.0 per nm²; hydrogen-bonded, with 1 O–H bond of the slab opened; counted from a metastable form of the clean slab; its class is unchecked against measurements", "r²SCAN+rVV10": -0.82, "rev-vdW-DF2": -0.75, "RPBE-D3": -0.65, "HSE06-D3": -0.77, "ωB97M-V": -0.63}, {"member": "HF", "note": "1.0 per nm²; H bonded to the surface's O at 1.26 Å, hydrogen-bonded; counted from a metastable form of the clean slab; its class is unchecked against measurements", "r²SCAN+rVV10": -0.96, "rev-vdW-DF2": -0.9, "RPBE-D3": -0.71, "HSE06-D3": -0.9, "ωB97M-V": -0.8}], "agreement": {"margin": 0.05, "all methods": {"on_each_member's_sign": {"agree": 4, "disagree": 0}, "on_each_pair's_order": {"agree": 6, "disagree": 0}}, "rev-vdW-DF2 against r²SCAN+rVV10": {"on_each_member's_sign": {"agree": 4, "disagree": 0}, "on_each_pair's_order": {"agree": 6, "disagree": 0}, "mean_difference": 0.0375, "mean_absolute_difference_as_percent_of_the_mean_size": 5.9, "mean_absolute_difference_in_changes_between_members_as_percent_of_their_mean_size": 9.4}, "RPBE-D3 against r²SCAN+rVV10": {"on_each_member's_sign": {"agree": 4, "disagree": 0}, "on_each_pair's_order": {"agree": 6, "disagree": 0}, "mean_difference": 0.115, "mean_absolute_difference_as_percent_of_the_mean_size": 18.2, "mean_absolute_difference_in_changes_between_members_as_percent_of_their_mean_size": 33.2}, "HSE06-D3 against r²SCAN+rVV10": {"on_each_member's_sign": {"agree": 4, "disagree": 0}, "on_each_pair's_order": {"agree": 6, "disagree": 0}, "mean_difference": 0.0275, "mean_absolute_difference_as_percent_of_the_mean_size": 5.1, "mean_absolute_difference_in_changes_between_members_as_percent_of_their_mean_size": 9.4}, "ωB97M-V against r²SCAN+rVV10": {"on_each_member's_sign": {"agree": 4, "disagree": 0}, "on_each_pair's_order": {"agree": 6, "disagree": 0}, "mean_difference": 0.115, "mean_absolute_difference_as_percent_of_the_mean_size": 18.2, "mean_absolute_difference_in_changes_between_members_as_percent_of_their_mean_size": 23.4}}}]}